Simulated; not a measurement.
{"series": "Pairs of Cd on a site of Ga with a defect on a site of Ga in wurtzite GaN, at the charge -1", "what_changes": "the partner", "about": "These values are gathered from the members' own records, and the series may have further members that aren't given here. A pair of members is compared in the methods that have both. The methods disagree on it if two put it in opposite orders, each by more than any stated margin, and it's otherwise too close to tell if one is within that margin. Signs are counted likewise. A percentage is null where the mean size is within the margin. Agreement between methods doesn't show that they're right.", "quantities": [{"quantity": "the relaxation volume with the Fermi level tied to the valence band's edge, in Å³", "methods_and_checks": ["Plane-wave PAW DFT, from supercells' stresses, with each method on its own lattice. Against measurements, and as a share of their mean size, HSE06 missed the volumes of 12 dopants in Si, Ge, GaAs and diamond by 20% on average, the pressure shifts of 16 levels in Si, Ge, GaAs and InP by 19%, and the traceless dipoles of 6 defects in Si and diamond by 26%, with every clear sign right. Most of those levels' shifts are largely the band's own. No other host was checked, and so no oxide or nitride."], "members": [{"member": "B on a site of Ga", "HSE06": -5.0, "DD-r²SCAN": -4.6, "r²SCAN": -4.9, "HSEsol": -5.0}, {"member": "Be on a site of Ga", "HSE06": 1.5, "DD-r²SCAN": 1.8, "r²SCAN": 1.1}, {"member": "Ca on a site of Ga", "HSE06": 19.6, "DD-r²SCAN": 19.4, "r²SCAN": 19.1, "HSEsol": 18.6}, {"member": "Cd on a site of Ga", "HSE06": 17.0, "DD-r²SCAN": 17.0, "r²SCAN": 16.6}, {"member": "Fe on a site of Ga", "HSE06": 9.6, "DD-r²SCAN": 9.7, "r²SCAN": 9.3}, {"member": "Mg on a site of Ga", "HSE06": 11.9, "DD-r²SCAN": 11.8, "r²SCAN": 11.2}, {"member": "Mn on a site of Ga", "HSE06": 9.7, "DD-r²SCAN": 9.9, "r²SCAN": 9.5}, {"member": "Zn on a site of Ga", "HSE06": 10.4, "DD-r²SCAN": 10.2, "r²SCAN": 9.6}], "agreement": {"margin": 0.7, "all methods": {"on_each_member's_sign": {"agree": 8, "disagree": 0}, "on_each_pair's_order": {"agree": 25, "disagree": 0, "too_close_to_tell": 3}}, "DD-r²SCAN against HSE06": {"on_each_member's_sign": {"agree": 8, "disagree": 0}, "on_each_pair's_order": {"agree": 25, "disagree": 0, "too_close_to_tell": 3}, "mean_difference": 0.0625, "mean_absolute_difference_as_percent_of_the_mean_size": 1.8, "mean_absolute_difference_in_changes_between_members_as_percent_of_their_mean_size": 3.0}, "r²SCAN against HSE06": {"on_each_member's_sign": {"agree": 8, "disagree": 0}, "on_each_pair's_order": {"agree": 25, "disagree": 0, "too_close_to_tell": 3}, "mean_difference": -0.4, "mean_absolute_difference_as_percent_of_the_mean_size": 4.0, "mean_absolute_difference_in_changes_between_members_as_percent_of_their_mean_size": 3.7}, "HSEsol against HSE06": {"on_each_member's_sign": {"agree": 2, "disagree": 0}, "on_each_pair's_order": {"agree": 1, "disagree": 0}, "mean_difference": -0.5, "mean_absolute_difference_as_percent_of_the_mean_size": 4.1, "mean_absolute_difference_in_changes_between_members_as_percent_of_their_mean_size": 4.1}}}]}